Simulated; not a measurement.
{"series": "Defects between the sites in 4H-SiC, at the charge 0", "what_changes": "the guest", "about": "These values are gathered from the members' own records, and the series may have further members that aren't given here. A pair of members is compared in the methods that have both. The methods disagree on it if two put it in opposite orders, each by more than any stated margin, and it's otherwise too close to tell if one is within that margin. Signs are counted likewise. A percentage is null where the mean size is within the margin. Agreement between methods doesn't show that they're right.", "quantities": [{"quantity": "the relaxation volume, in Å³", "methods_and_checks": ["Plane-wave PAW DFT, from supercells' stresses, with each method on its own lattice. Against measurements, and as a share of their mean size, HSE06 missed the volumes of 12 dopants in Si, Ge, GaAs and diamond by 20% on average, the pressure shifts of 16 levels in Si, Ge, GaAs and InP by 19%, and the traceless dipoles of 6 defects in Si and diamond by 26%, with every clear sign right. Most of those levels' shifts are largely the band's own. No other host was checked, and so no oxide or nitride."], "members": [{"member": "an interstitial C", "HSE06": 13.1, "DD-r²SCAN": 13.2, "r²SCAN": 13.4}, {"member": "an interstitial Fe", "HSE06": 9.6, "DD-r²SCAN": 9.7, "r²SCAN": 9.7}, {"member": "an interstitial Ir", "HSE06": 20.9, "DD-r²SCAN": 21.2, "r²SCAN": 21.5}, {"member": "an interstitial Mo", "HSE06": 13.9, "DD-r²SCAN": 14.4, "r²SCAN": 14.7}, {"member": "an interstitial N", "HSE06": 11.2, "DD-r²SCAN": 11.3, "r²SCAN": 11.5}, {"member": "an interstitial Ni", "HSE06": 8.3, "DD-r²SCAN": 8.2, "r²SCAN": 8.5}, {"member": "an interstitial O", "HSE06": 9.8, "DD-r²SCAN": 9.8, "r²SCAN": 10.0}, {"member": "an interstitial Pt", "HSE06": 21.6, "DD-r²SCAN": 21.9, "r²SCAN": 22.3}, {"member": "an interstitial Rh", "HSE06": 17.7, "DD-r²SCAN": 18.0, "r²SCAN": 18.5}, {"member": "an interstitial Si", "HSE06": 15.1, "DD-r²SCAN": 15.1, "r²SCAN": 15.4}, {"member": "an interstitial Ti", "HSE06": 12.4, "DD-r²SCAN": 12.8, "r²SCAN": 13.1}, {"member": "an interstitial W", "HSE06": 14.6, "DD-r²SCAN": 15.0, "r²SCAN": 15.3}], "agreement": {"margin": 0.7, "all methods": {"on_each_member's_sign": {"agree": 12, "disagree": 0}, "on_each_pair's_order": {"agree": 60, "disagree": 0, "too_close_to_tell": 6}}, "DD-r²SCAN against HSE06": {"on_each_member's_sign": {"agree": 12, "disagree": 0}, "on_each_pair's_order": {"agree": 60, "disagree": 0, "too_close_to_tell": 6}, "mean_difference": 0.2, "mean_absolute_difference_as_percent_of_the_mean_size": 1.5, "mean_absolute_difference_in_changes_between_members_as_percent_of_their_mean_size": 4.5}, "r²SCAN against HSE06": {"on_each_member's_sign": {"agree": 12, "disagree": 0}, "on_each_pair's_order": {"agree": 60, "disagree": 0, "too_close_to_tell": 6}, "mean_difference": 0.475, "mean_absolute_difference_as_percent_of_the_mean_size": 3.4, "mean_absolute_difference_in_changes_between_members_as_percent_of_their_mean_size": 6.1}}}]}